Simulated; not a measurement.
{"material": "Cmcm SrSn(010) on I4/mmm Sr₂TiO₄(110)", "family": "metals on semiconductors and insulators", "design": {"substrate": "Sr2TiO4", "film": "SrSn", "fit": 1}, "method": "One abrupt interface between two stoichiometric slabs in vacuum, at 0 K, with the film strained to the substrate. Indices are on the axes of each space group's standard setting. Each crystal was relaxed beforehand in r²SCAN+rVV10 in VASP. The learned potential PET-MAD ranked its faces and endings, and with D3 chose the arrangement, and but for magnetic metals and some other magnets set the film's thinning and inner displacements and each slab's far face, which DFT holds as they are. r²SCAN+rVV10 in our DFT code (PAW, 480 eV, dipole correction) relaxed up to 6 Å on each side of the interface, and the same atoms of each slab alone, for up to three pairs of endings. The values are those of the pair with the highest work of separation less the cost of its two cuts, which is the potential's less what the bare slabs gain in DFT. Band edges are those of the unstrained bulk crystals in HSE06, plus any spin–orbit shift from r²SCAN in VASP, lined up by the atoms' potentials in each slab's middle, and followed to the interface along any field there.", "check_against_measurements": {"summary": "The barriers were compared with published measurements on 249 pairs, whatever face was measured and with a pair's two barriers related by its measured gap, and were 0.45 eV off for electrons and 0.53 for holes (root mean square), with the largest misses on wide gaps. Their differences between two substrates under one metal beat predicting none, though for electrons only narrowly without the gaps of over 5 eV, but those between two metals on one substrate didn't: they were 0.44 eV off against 0.38, though 70% of those measured at 0.2 eV or more had the right sign. The works were compared with those of 62 pairs, mostly from liquid drops on ceramics or glass and then raised by 28% (the median by which the solid metals' calculated surface energies exceed their liquids' measured surface tensions), and were 0.76 J/m² too high on average, most of all on nitrides, SiC and diamond, and their differences were worse than predicting none (1.04 against 0.54 J/m²). The dipole is unchecked. Where two metals' barriers were calculated to differ by 0.65 eV or more, the measured difference was typically a third of that, so a ranking of metals is the calculation's, and may not hold in real contacts. The 25 electron barriers that were calculated at 0.6 eV or less, with 1.5 eV or more for holes, were 0.5 eV too low on average. About a fifth of the library was added after this comparison: most of its magnets, ordered alloys and semimetals, every crystal of over 24 atoms, and those with Pr, Nd or a noble gas. Eleven electron barriers with those metals, seven of them Cr's, were then 0.77 eV off, or 0.43 without Cr on BN, which was 2.2 eV too low. Three more were stopped unfinished.", "properties": {"electron barrier": {"bar": "missed, with an error in a change of substrate of 0.63 eV, against a bar of 0.40 and 1.31 for predicting no change", "least_change_taken_as_resolved": "0.65 eV"}, "hole barrier": {"bar": "missed, with an error in a change of substrate of 0.80 eV, against a bar of 0.40 and 1.71 for predicting no change", "least_change_taken_as_resolved": "0.8 eV"}}, "failed": {"a barrier's change between two metals on one substrate": "an error of 0.44 eV, against a bar of 0.40 and 0.38 for predicting no change", "work of separation": "an error in a change of 1.04 J/m², against a bar of 0.45 and 0.54 for predicting no change"}}, "known_limit": "Against measurements of liquid metals on crystals with a gap, this method's works of separation did worse than predicting no change. They are those of ideal, clean faces, and can be many times the measured ones, above all on diamond, SiC and nitrides. Our DFT code often warns that a k-mesh, which is shifted off Γ, lacks the crystal's symmetry. For 107 bulk crystals with that warning, the HSE06 gaps were within 0.1 eV of VASP's. Its effect on the slabs is untested.", "warnings": ["Nothing tests how far the two crystals would react in time, or whether this interface could be grown. Other faces, endings or oxygen contents can give very different values."], "caution": "Some of these results are doubtful; see the notes after them.", "substrate": {"formula": "Sr2TiO4", "space_group": "I4/mmm", "lattice_lengths_A": [3.881, 3.881, 12.579], "face": "(110)", "cells_in_the_ending": 1, "outer_planes_before_relaxing": "O, Sr₂TiO₂ at 1.4 Å, O₂ at 2.7 Å (the cut goes through a plane of O₂, and leaves it partly filled, with O)", "on_the_relaxed_bare_face": "each element's outermost atom lies at a depth of 0.0 Å for O, 1.1 Å for Ti and 1.1 Å for Sr", "hse06_gap_eV": 3.53, "r2scan_rvv10_gap_without_spin_orbit_coupling_eV": 2.43, "spin_orbit_coupling_included": true, "bare_ionisation_energy_eV": 6.52, "bare_electron_affinity_eV": 2.99}, "film": {"formula": "SrSn", "space_group": "Cmcm", "lattice_lengths_A": [5.071, 12.067, 4.5], "face": "(010)", "cells_in_the_ending": 1, "outer_planes_before_relaxing": "Sr, Sn at 0.7 Å, Sn at 2.6 Å", "on_the_relaxed_bare_face": "each element's outermost atom lies at a depth of 0.0 Å for Sr and 0.5 Å for Sn", "note": "The lattice lengths are the unstrained crystal's, and the bare levels the strained film's.", "bare_work_function_eV": 2.14}, "fit": "3 cells of SrSn(010) on 2 of Sr₂TiO₄(110), with [101] along [1-1-1], in 69.0 Å² and 122 atoms; the film is strained by +2.0% and −1.1% in the plane and −0.1% along its normal", "values": {"electron_barrier_eV": -0.02, "hole_barrier_eV": 3.55, "work_of_separation_J_per_m2": 0.88, "shortest_distance_across_A": 2.32, "interface_dipole_eV": -0.83}, "standard_errors": {"electron_barrier_eV": 0.2, "hole_barrier_eV": 0.2, "interface_dipole_eV": 0.2}, "definitions": {"electron_barrier_eV": "The substrate's conduction edge less the Fermi level.", "hole_barrier_eV": "The Fermi level less the substrate's valence edge.", "work_of_separation_J_per_m2": "The energy to part the interface into two relaxed slabs, with the film still strained.", "shortest_distance_across_A": "The shortest distance between an atom of the substrate and one of the film.", "interface_dipole_eV": "How far joining raises the film's levels against the substrate's, from where a common vacuum level puts them.", "standard_errors": "Rough allowances for tied endings, a field in a slab, charge in r²SCAN's bands or a semimetal's gap on the k-mesh. They aren't statistical, and leave out the method's own error."}, "search": ["the learned potential PET-MAD, with D3's dispersion, relaxed 32 placings, and has a work of separation of 0.91 J/m² for this one", "Sr₂TiO₄ ends, before relaxing and in one cell of its face, in O, Sr₂TiO₂ at 1.4 Å, O₂ at 2.7 Å (the cut goes through a plane of O₂, and leaves it partly filled, with O)", "SrSn ends, before relaxing and in one cell of its face, in Sr, Sn at 0.7 Å, Sn at 2.6 Å"], "other_endings": [], "bonding": "shortest distance across 2.32 Å (Sr–O, the film's atom first); contacts within 1.17 times their covalent radii and 0.7 Å of both atoms' shortest: Sr–O 4.3 per nm² at 2.32–2.51 Å, Sn–Sr 1.4 per nm² at 3.85 Å", "structure": {"cell_A": [[2.744, 6.289, 0.0], [-8.233, 6.289, 0.0], [0.0, 0.0, 43.2]], "symbols": "O Sr Sr Ti O O O O Sr Sr Ti O O O O Sr Sr Ti O O O O Sr Sr Ti O O O O Sr Sr Ti O O O O Sr Sr Ti O O O O Sr Sr Ti O O O O Sr Sr Ti O O O O Sr Sr Ti O O O O Sr Sr Ti O O O O Sr Sr Ti O O O O Sr Sr Ti O O O O Sr Sr Ti O O O O Sr Sr Ti O O O Sr Sn Sn Sr Sr Sn Sn Sr Sr Sn Sn Sr Sr Sn Sn Sr Sr Sn Sn Sr Sr Sn Sn Sr", "substrate_atoms": 98, "positions_from_the_learned_potential_A": [[-4.45, 6.29, 6.65], [-0.07, 4.39, 7.78], [-5.56, 8.19, 7.78], [2.47, 6.29, 7.7], [0.15, 1.89, 7.71], [-5.34, 10.69, 7.71], [-6.69, 6.29, 9.0], [-3.97, 6.29, 9.25], [-5.48, 10.76, 10.5], [0.01, 1.82, 10.5], [-5.53, 6.29, 10.45], [-5.46, 8.29, 10.46], [0.03, 4.29, 10.46], [-4.13, 6.29, 11.9], [-6.87, 6.29, 11.81], [-0.0, 4.46, 13.22], [-5.49, 8.12, 13.22], [0.0, 0.0, 13.22], [-0.0, 1.99, 13.22], [-5.49, 10.59, 13.22], [-6.86, 6.29, 14.59], [-4.12, 6.29, 14.59], [-5.49, 10.75, 15.97], [-0.0, 1.83, 15.97], [-5.49, 6.29, 15.97], [-5.49, 8.28, 15.97], [0.0, 4.3, 15.97], [-4.12, 6.29, 17.34], [-6.86, 6.29, 17.34], [-0.0, 4.46, 18.71], [-5.49, 8.12, 18.71], [0.0, 0.0, 18.71], [-0.0, 1.99, 18.71], [-5.49, 10.59, 18.71], [-6.87, 6.29, 20.17], [-4.12, 6.28, 20.1], [-5.46, 10.73, 21.37], [-0.02, 1.84, 21.38], [-5.49, 6.24, 21.48], [-5.4, 8.26, 21.52], [0.0, 4.29, 21.44], [-3.92, 6.16, 22.8], [-6.62, 6.27, 23.02], [0.03, 4.4, 24.28], [-5.58, 8.27, 24.04], [2.61, 6.31, 24.06], [0.12, 1.95, 24.0], [-5.3, 10.68, 24.19], [-4.35, 6.59, 25.4], [1.04, 6.29, 6.65], [-5.55, 4.39, 7.78], [-0.07, 8.19, 7.78], [-3.02, 6.29, 7.7], [-2.59, 8.18, 7.71], [-2.59, 4.4, 7.71], [-1.2, 6.29, 9.0], [1.52, 6.29, 9.25], [-2.73, 4.47, 10.5], [-2.74, 8.11, 10.5], [-0.04, 6.29, 10.45], [0.03, 8.29, 10.46], [-5.46, 4.29, 10.46], [1.36, 6.29, 11.9], [-1.39, 6.29, 11.81], [-5.49, 4.46, 13.22], [-0.0, 8.12, 13.22], [-2.74, 6.29, 13.22], [-2.74, 8.28, 13.22], [-2.74, 4.3, 13.22], [-1.37, 6.29, 14.59], [1.37, 6.29, 14.59], [-2.74, 4.46, 15.97], [-2.74, 8.12, 15.97], [-0.0, 6.29, 15.97], [-0.0, 8.28, 15.97], [-5.49, 4.3, 15.97], [1.37, 6.29, 17.34], [-1.37, 6.29, 17.34], [-5.49, 4.46, 18.71], [-0.0, 8.12, 18.71], [-2.74, 6.29, 18.71], [-2.74, 8.28, 18.71], [-2.74, 4.3, 18.71], [-1.4, 6.3, 20.17], [1.33, 6.3, 20.06], [-2.74, 4.45, 21.37], [-2.73, 8.11, 21.46], [-0.05, 6.25, 21.48], [0.01, 8.28, 21.57], [-5.45, 4.29, 21.45], [1.54, 6.22, 22.65], [-1.18, 6.21, 23.04], [-5.52, 4.47, 24.38], [0.02, 8.16, 24.2], [-2.9, 6.38, 24.29], [-2.53, 8.26, 24.15], [-2.51, 4.48, 24.79], [1.28, 6.32, 25.32], [-5.79, 4.88, 36.55], [-4.42, 8.02, 36.04], [-5.34, 10.12, 34.1], [-6.71, 6.97, 33.39], [-5.36, 10.09, 30.65], [-6.72, 6.98, 29.95], [-5.82, 4.76, 28.17], [-4.37, 7.82, 27.47], [0.61, 2.78, 36.55], [1.98, 5.92, 36.04], [-1.68, 1.73, 34.1], [-0.3, 4.87, 33.39], [-1.67, 1.79, 30.61], [-0.3, 4.9, 29.94], [0.61, 2.8, 28.0], [1.96, 5.93, 27.51], [-1.22, 6.97, 36.55], [-2.59, 3.83, 36.04], [-3.51, 5.92, 34.1], [-2.13, 9.07, 33.39], [-3.5, 5.9, 30.67], [-2.15, 9.04, 30.04], [-1.18, 7.09, 28.09], [-2.61, 4.1, 27.28]], "relaxed_positions_A": [[-4.45, 6.29, 6.65], [-0.07, 4.39, 7.78], [-5.56, 8.19, 7.78], [2.47, 6.29, 7.7], [0.15, 1.89, 7.71], [-5.34, 10.69, 7.71], [-6.69, 6.29, 9.0], [-3.97, 6.29, 9.25], [-5.48, 10.76, 10.5], [0.01, 1.82, 10.5], [-5.53, 6.29, 10.45], [-5.46, 8.29, 10.46], [0.03, 4.29, 10.46], [-4.13, 6.29, 11.9], [-6.87, 6.29, 11.81], [0.0, 4.46, 13.22], [-5.49, 8.12, 13.22], [0.0, 0.0, 13.22], [0.0, 1.99, 13.22], [-5.49, 10.59, 13.22], [-6.86, 6.29, 14.59], [-4.12, 6.29, 14.59], [-5.49, 10.75, 15.97], [0.0, 1.83, 15.97], [-5.49, 6.29, 15.97], [-5.49, 8.28, 15.97], [0.0, 4.3, 15.97], [-4.12, 6.29, 17.34], [-6.86, 6.29, 17.34], [0.0, 4.46, 18.71], [-5.49, 8.12, 18.71], [0.0, 0.0, 18.71], [0.0, 1.99, 18.71], [-5.49, 10.59, 18.71], [-6.88, 6.29, 20.16], [-4.13, 6.28, 20.09], [-5.45, 10.73, 21.38], [-0.01, 1.83, 21.39], [-5.48, 6.24, 21.46], [-5.41, 8.27, 21.5], [-0.0, 4.28, 21.45], [-3.94, 6.17, 22.8], [-6.65, 6.28, 23.0], [0.03, 4.4, 24.25], [-5.55, 8.25, 24.01], [2.62, 6.3, 24.06], [0.11, 1.95, 23.99], [-5.3, 10.67, 24.15], [-4.35, 6.59, 25.4], [1.04, 6.29, 6.65], [-5.55, 4.39, 7.78], [-0.07, 8.19, 7.78], [-3.02, 6.29, 7.7], [-2.59, 8.18, 7.71], [-2.59, 4.4, 7.71], [-1.2, 6.29, 9.0], [1.52, 6.29, 9.25], [-2.73, 4.47, 10.5], [-2.74, 8.11, 10.5], [-0.04, 6.29, 10.45], [0.03, 8.29, 10.46], [-5.46, 4.29, 10.46], [1.36, 6.29, 11.9], [-1.39, 6.29, 11.81], [-5.49, 4.46, 13.22], [0.0, 8.12, 13.22], [-2.74, 6.29, 13.22], [-2.74, 8.28, 13.22], [-2.74, 4.3, 13.22], [-1.37, 6.29, 14.59], [1.37, 6.29, 14.59], [-2.74, 4.46, 15.97], [-2.74, 8.12, 15.97], [0.0, 6.29, 15.97], [0.0, 8.28, 15.97], [-5.49, 4.3, 15.97], [1.37, 6.29, 17.34], [-1.37, 6.29, 17.34], [-5.49, 4.46, 18.71], [0.0, 8.12, 18.71], [-2.74, 6.29, 18.71], [-2.74, 8.28, 18.71], [-2.74, 4.3, 18.71], [-1.41, 6.3, 20.16], [1.32, 6.3, 20.06], [-2.73, 4.46, 21.38], [-2.72, 8.11, 21.46], [-0.03, 6.25, 21.47], [0.01, 8.28, 21.57], [-5.46, 4.28, 21.46], [1.52, 6.23, 22.66], [-1.2, 6.21, 23.05], [-5.5, 4.47, 24.33], [0.04, 8.14, 24.18], [-2.89, 6.39, 24.27], [-2.55, 8.27, 24.13], [-2.54, 4.46, 24.78], [1.28, 6.3, 25.33], [-5.8, 4.89, 36.56], [-4.43, 8.04, 36.05], [-5.35, 10.13, 34.11], [-6.72, 6.98, 33.4], [-5.37, 10.1, 30.64], [-6.73, 6.99, 29.96], [-5.82, 4.79, 28.15], [-4.38, 7.84, 27.45], [0.6, 2.79, 36.56], [1.97, 5.94, 36.05], [-1.69, 1.75, 34.11], [-0.32, 4.89, 33.4], [-1.69, 1.79, 30.61], [-0.32, 4.91, 29.94], [0.59, 2.8, 28.01], [1.96, 5.94, 27.52], [-1.23, 6.99, 36.56], [-2.6, 3.84, 36.05], [-3.52, 5.94, 34.11], [-2.15, 9.08, 33.4], [-3.52, 5.91, 30.66], [-2.16, 9.05, 30.05], [-1.18, 7.1, 28.08], [-2.63, 4.1, 27.26]], "largest_force_eV_per_A": 0.05}, "notes_on_the_results": {"warnings": ["Sr₂TiO₄'s bare levels, and so the dipole, are those of its partly filled plane, and may be far from a real surface's. So may the line-up, where the crystals hardly bond.", "The Fermi level has reached r²SCAN's own conduction band, whose carriers hold it back, so the barriers are less sure. The edges are read just behind the relaxed atoms.", "A negative barrier's size isn't reliable, since the edges were corrected after the charge had settled, and the k-mesh misses the band's extremum. It means that there is little or no barrier, and that the other is about the gap."]}, "run_times": ["structure search with the learned potential PET-MAD and D3 (122 atoms): 150 s on 16 vCPUs (Intel Xeon).", "r²SCAN+rVV10 potentials and edges of a bulk crystal in our DFT code (7 atoms): 4 s on 16 vCPUs (AMD EPYC).", "HSE06 band edges of a bulk crystal in our DFT code (7 atoms): 5 s on 16 vCPUs (AMD EPYC).", "r²SCAN+rVV10 relaxation of a slab in our DFT code, 2 runs (98 to 122 atoms): 96 to 174 s each on 16 vCPUs (AMD EPYC).", "r²SCAN+rVV10 single point of a slab in our DFT code, 2 runs (98 to 122 atoms): 233 to 323 s each on 16 vCPUs (AMD EPYC).", "r²SCAN+rVV10 relaxation of a slab in our DFT code (24 atoms): 80 s on 16 vCPUs (AMD EPYC).", "r²SCAN+rVV10 single point of a slab in our DFT code (24 atoms): 82 s on 16 vCPUs (AMD EPYC)."]}